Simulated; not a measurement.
{"formula": "Y5Mg4Pt2", "space_group": "Pbam", "property": "plasma frequency and Fermi velocity", "method": {"name": "r²SCAN", "program": "The DFT code and BoltzTraP2 26.3.1", "known_error": "In our tests on 28 metals, its plasma frequencies missed the measured ones by 13% in the median and were mostly too high, most of all in the magnets Fe and FeSn, at 1.7 and 2.6 times the measured."}, "notes": ["BoltzTraP2 interpolated the bands from 1224 irreducible k-points. The sums over the Fermi surface are at 300 K, without spin–orbit coupling. The plasma frequency is Drude's, unscreened. All electrons are taken to have one mean free path λ, which isn't calculated. Correlations that make electrons heavier are left out."], "structure": {"cell": {"a": 8.164, "b": 18.449, "c": 3.671}, "sites": [["Y", "2a", 0, 0, 0], ["Y", "4g", 0.1172, 0.4119, 0], ["Y", "4g", 0.2504, 0.2209, 0], ["Mg", "4h", 0.0652, 0.8495, 0.5], ["Mg", "4h", 0.2065, 0.5677, 0.5], ["Pt", "4h", 0.0284, 0.3018, 0.5]], "relaxed_in": "r²SCAN", "starting_structure": "a guess, made by putting other elements into another crystal's structure, and relaxing or resizing it with learned potentials"}, "values": {"plasma_frequency_eV": 2.32, "rms_fermi_velocity_1e5_m_per_s": 2.38, "resistivity_times_mean_free_path_1e-16_ohm_m2": 23.7, "lowest_plasma_frequency_eV": 1.82, "highest_plasma_frequency_eV": 2.86, "resistivity_times_mean_free_path_along_best_axis_1e-16_ohm_m2": 18.0, "resistivity_times_mean_free_path_along_worst_axis_1e-16_ohm_m2": 32.7}, "ground_state": {"method": "r²SCAN", "program": "dft", "energy_above_hull_meV_per_atom": 0, "magnetic_order": "none"}, "notes_on_the_results": {"notes": ["The plasma frequency is 2.86 eV along c, 2.17 along a and 1.82 along b, with a root mean square of 2.32. On their own k-mesh, these sums have 0.92 states per eV and atom at the Fermi level.", "The resistivity times λ is 18.0 × 10⁻¹⁶ Ω m² along c, 24.7 along a and 32.7 along b, with a harmonic mean of 23.7."]}, "run_times": {"this_property": ["r²SCAN single point with band energies, 10 runs (22 atoms, 96 k-points): from 19 s (bands at 40 k-points) to 88 s (bands at 468 k-points) on 16 vCPUs, summing to 9.2 min.", "BoltzTraP2, band interpolation and Boltzmann transport, 5 runs (22 atoms, 15 bands): from 3 s (80 irreducible k-points) to 15 s (1,224 irreducible k-points) on 4 vCPUs (AMD EPYC), summing to 32 s.", "Together these used 2.5 vCPU-hours."]}}